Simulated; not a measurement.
{"material": "R-3m GeSb₂Te₄(0001) on F-43m ZnTe(111)B", "family": "junctions of semiconductors and insulators", "design": {"substrate": "ZnTe", "film": "GeSb2Te4", "fit": 1}, "method": "One abrupt interface between two stoichiometric slabs in vacuum, at 0 K, with the film strained to the substrate. Indices are on the axes of each space group's standard setting. Each crystal was relaxed beforehand in r²SCAN+rVV10 in VASP. The learned potential PET-MAD ranked its faces and endings, and with D3 chose the arrangement, and but for magnetic metals and some other magnets set the film's thinning and inner displacements and each slab's far face, which DFT holds as they are. r²SCAN+rVV10 in our DFT code (PAW, 480 eV, dipole correction) relaxed up to 6 Å on each side of the interface, and the same atoms of each slab alone, for up to three pairs of endings. The values are those of the pair with the highest work of separation less the cost of its two cuts, which is the potential's less what the bare slabs gain in DFT. Band edges are those of the unstrained bulk crystals in HSE06, plus any spin–orbit shift, lined up by the atoms' potentials in each slab's middle, and followed to the interface along any field there. The spin–orbit shifts of GeSb₂Te₄ are HSE06's own, on that build. They're how far the whole zone's edges move, against the mean potential, when the coupling is turned on. The spin–orbit shifts of ZnTe are from r²SCAN in VASP.", "check_against_measurements": {"summary": "The valence offsets were compared with published measurements on 103 pairs, whatever face was measured, and the conduction offsets on 40, many of them derived from measured gaps. They were 0.91 and 0.93 eV off (root mean square). Half of the valence offsets were within 0.38 eV, but 19 missed by over 1 eV, and the worst by 3.9 eV. Sorted afterwards, those with a face that is said to be made neutral by a partly filled plane, or with a warning of a field, did no better than predicting no change, and those with a gap of over 6 eV were about 1.2 eV off. The work and the dipole are unchecked. About a fifth of the library was added after this comparison: most of its magnets, ordered alloys and semimetals, every crystal of over 24 atoms, and those with Pr, Nd or a noble gas.", "properties": {"valence offset": {"bar": "missed, with a mean error in a change of 0.92 eV, against a bar of 0.35 and 1.76 for predicting no change", "least_change_taken_as_resolved": "0.95 eV"}, "conduction offset": {"bar": "missed, with a mean error in a change of 0.70 eV, against a bar of 0.35 and 1.42 for predicting no change", "least_change_taken_as_resolved": "0.95 eV"}}}, "known_limit": "Our DFT code often warns that a k-mesh, which is shifted off Γ, lacks the crystal's symmetry. For 107 bulk crystals with that warning, the HSE06 gaps were within 0.1 eV of VASP's. Its effect on the slabs is untested.", "warnings": ["GeSb₂Te₄ is a small ordered cell, which stands for a crystal whose mixed atoms are usually disordered. Its gap and band edges may differ from a random one's by a few tenths of an eV.", "Nothing tests how far the two crystals would react in time, or whether this interface could be grown. Other faces, endings or oxygen contents can give very different values."], "caution": "Some of these results are doubtful; see the notes after them.", "substrate": {"formula": "ZnTe", "space_group": "F-43m", "lattice_lengths_A": [6.085, 6.085, 6.085], "face": "(111)B", "cells_in_the_ending": 4, "outer_planes_before_relaxing": "Zn, Te₄ at 2.6 Å", "on_the_relaxed_bare_face": "each element's outermost atom lies at a depth of 0.0 Å for Te and 0.7 Å for Zn", "hse06_gap_eV": 2.03, "r2scan_rvv10_gap_without_spin_orbit_coupling_eV": 1.83, "spin_orbit_coupling_included": true, "bare_ionisation_energy_eV": 5.72, "bare_electron_affinity_eV": 3.69}, "film": {"formula": "GeSb2Te4", "space_group": "R-3m", "lattice_lengths_A": [4.26, 4.26, 41.25], "face": "(0001)", "cells_in_the_ending": 1, "outer_planes_before_relaxing": "Te, Sb at 1.7 Å", "on_the_relaxed_bare_face": "each element's outermost atom lies at a depth of 0.0 Å for Te, 1.7 Å for Sb and 5.3 Å for Ge", "note": "The lattice lengths are the unstrained crystal's, and the bare levels the strained film's.", "hse06_gap_eV": 0.12, "r2scan_rvv10_gap_without_spin_orbit_coupling_eV": 0.31, "spin_orbit_coupling_included": true, "bare_ionisation_energy_eV": 4.65, "bare_electron_affinity_eV": 4.53}, "fit": "4 cells of GeSb₂Te₄(0001) on 4 of ZnTe(111)B, with [11-20] along [10-1], in 64.1 Å² and 112 atoms; the film is strained by +1.0% and +1.0% in the plane and −1.1% along its normal", "values": {"valence_offset_eV": -0.21, "conduction_offset_eV": -2.11, "work_of_separation_J_per_m2": 0.38, "shortest_distance_across_A": 2.69, "interface_dipole_eV": -1.28, "alignment": "a broken gap (type III), with the lower conduction edge in GeSb₂Te₄ and the higher valence edge in ZnTe"}, "standard_errors": {}, "definitions": {"valence_offset_eV": "The film's valence edge less the substrate's.", "conduction_offset_eV": "The film's conduction edge less the substrate's.", "work_of_separation_J_per_m2": "The energy to part the interface into two relaxed slabs, with the film still strained.", "shortest_distance_across_A": "The shortest distance between an atom of the substrate and one of the film.", "interface_dipole_eV": "How far joining raises the film's levels against the substrate's, from where a common vacuum level puts them."}, "search": ["the learned potential PET-MAD, with D3's dispersion, relaxed 32 placings of 2 pairs of endings, and has a work of separation of 0.47 J/m² for this one", "ZnTe(111)B is made neutral by a partly filled outer plane, and ends, before relaxing and in 4 cells of its face, in Zn, Te₄ at 2.6 Å", "GeSb₂Te₄ ends, before relaxing and in one cell of its face, in Te, Sb at 1.7 Å"], "other_endings": ["in the same DFT with ZnTe ending in Te₃, Zn₄ at 0.9 Å, which ranks 0.42 J/m² behind: valence offset +1.34 eV, conduction offset −0.57 eV, dipole +0.17 eV and work of separation 0.23 J/m², with a bare ionisation energy of 5.81 eV for ZnTe and Te–Te nearest across (its joined cell's furthest atom, of Zn, moved 0.59 Å; less sure, for a field in a slab and states deep in a bare slab's gap)"], "bonding": "shortest distance across 2.69 Å (Te–Zn, the film's atom first); contacts within 1.17 times their covalent radii and 0.7 Å of both atoms' shortest: Te–Zn 4.7 per nm² at 2.69–2.71 Å", "structure": {"cell_A": [[8.606, 0.0, 0.0], [-4.303, 7.453, 0.0], [0.0, 0.0, 64.0]], "symbols": "Zn Zn Zn Te Te Te Te Zn Zn Zn Zn Te Te Te Te Zn Zn Zn Zn Te Te Te Te Zn Zn Zn Zn Te Te Te Te Zn Zn Zn Zn Te Te Te Te Zn Zn Zn Zn Te Te Te Te Zn Zn Zn Zn Te Te Te Te Zn Te Sb Te Ge Te Sb Te Te Sb Te Ge Te Sb Te Te Sb Te Ge Te Sb Te Te Sb Te Ge Te Sb Te Te Sb Te Ge Te Sb Te Te Sb Te Ge Te Sb Te Te Sb Te Ge Te Sb Te Te Sb Te Ge Te Sb Te", "substrate_atoms": 56, "positions_from_the_learned_potential_A": [[2.31, 6.12, 7.69], [4.3, 2.67, 7.69], [-2.31, 6.13, 7.69], [-1.95, 3.61, 7.72], [-0.0, 0.24, 7.72], [1.94, 3.61, 7.72], [4.31, 0.0, 7.78], [0.0, 0.01, 10.37], [-2.14, 3.73, 10.37], [4.3, 0.0, 10.45], [2.14, 3.73, 10.36], [0.0, 4.97, 11.29], [2.15, 1.25, 11.29], [4.3, 4.97, 11.26], [6.46, 1.25, 11.29], [2.15, 1.24, 13.92], [-0.0, 4.97, 13.92], [6.45, 1.24, 13.92], [4.3, 4.97, 13.92], [2.15, 6.21, 14.79], [4.3, 2.48, 14.79], [-2.15, 6.21, 14.79], [0.0, 2.48, 14.79], [4.3, 2.48, 17.43], [2.15, 6.21, 17.43], [0.0, 2.48, 17.43], [-2.15, 6.21, 17.43], [-0.0, 0.0, 18.31], [-2.15, 3.73, 18.31], [4.3, 0.0, 18.31], [2.15, 3.73, 18.31], [-2.15, 3.73, 20.94], [-0.0, 0.0, 20.94], [2.15, 3.73, 20.94], [4.3, 0.0, 20.94], [2.15, 1.24, 21.82], [-0.0, 4.97, 21.82], [6.45, 1.24, 21.82], [4.3, 4.97, 21.82], [-0.0, 4.97, 24.46], [2.15, 1.24, 24.46], [4.3, 4.97, 24.46], [6.45, 1.24, 24.46], [4.32, 2.48, 25.31], [2.15, 6.23, 25.31], [-0.01, 2.48, 25.31], [-2.15, 6.21, 25.35], [2.16, 6.37, 27.97], [4.45, 2.4, 27.97], [-2.15, 6.21, 28.03], [-0.14, 2.4, 27.96], [-2.15, 3.73, 29.0], [-4.29, 7.45, 28.99], [2.15, 3.73, 28.42], [-0.01, 7.45, 29.0], [2.17, 3.73, 30.91], [4.32, 2.48, 56.31], [2.17, 1.24, 54.63], [2.17, 3.72, 52.64], [4.32, 2.48, 51.0], [2.16, 1.24, 49.32], [0.01, 7.45, 47.33], [4.32, 2.48, 45.65], [2.16, 1.24, 42.74], [2.16, 3.72, 41.06], [4.32, 2.48, 39.07], [2.16, 1.24, 37.4], [-0.04, 7.42, 35.72], [4.33, 2.48, 33.67], [2.17, 1.27, 32.0], [0.02, 2.48, 56.31], [6.47, 1.24, 54.63], [-2.14, 3.72, 52.64], [0.01, 2.48, 51.0], [6.47, 1.24, 49.32], [-4.29, 7.45, 47.33], [0.01, 2.48, 45.65], [6.47, 1.24, 42.74], [-2.14, 3.72, 41.06], [0.01, 2.48, 39.07], [6.47, 1.24, 37.4], [-4.24, 7.42, 35.72], [0.01, 2.48, 33.67], [6.47, 1.24, 31.99], [2.17, 6.21, 56.31], [0.02, 4.97, 54.63], [0.01, 7.45, 52.64], [2.16, 6.21, 51.0], [0.01, 4.96, 49.32], [2.16, 3.72, 47.33], [2.16, 6.21, 45.65], [0.01, 4.96, 42.74], [0.01, 7.45, 41.06], [2.16, 6.21, 39.07], [0.01, 4.96, 37.4], [2.16, 3.72, 35.77], [2.16, 6.22, 33.67], [0.04, 4.95, 32.0], [-2.14, 6.21, 56.31], [4.32, 4.97, 54.63], [-4.29, 7.45, 52.64], [-2.14, 6.21, 51.0], [4.32, 4.96, 49.32], [-2.14, 3.72, 47.33], [-2.14, 6.21, 45.65], [4.32, 4.96, 42.74], [-4.29, 7.45, 41.06], [-2.14, 6.21, 39.07], [4.32, 4.96, 37.4], [-2.14, 3.78, 35.71], [-2.14, 6.21, 34.0], [4.29, 4.95, 32.01]], "relaxed_positions_A": [[2.31, 6.12, 7.69], [4.3, 2.67, 7.69], [-2.31, 6.13, 7.69], [-1.95, 3.61, 7.72], [-0.0, 0.24, 7.72], [1.94, 3.61, 7.72], [4.31, 0.0, 7.78], [0.0, 0.01, 10.37], [-2.14, 3.73, 10.37], [4.3, 0.0, 10.45], [2.14, 3.73, 10.36], [0.0, 4.97, 11.29], [2.15, 1.25, 11.29], [4.3, 4.97, 11.26], [6.46, 1.25, 11.29], [2.15, 1.24, 13.92], [0.0, 4.97, 13.92], [6.45, 1.24, 13.92], [4.3, 4.97, 13.92], [2.15, 6.21, 14.79], [4.3, 2.48, 14.79], [-2.15, 6.21, 14.79], [0.0, 2.48, 14.79], [4.3, 2.48, 17.43], [2.15, 6.21, 17.43], [0.0, 2.48, 17.43], [-2.15, 6.21, 17.43], [0.0, 0.0, 18.31], [-2.15, 3.73, 18.31], [4.3, 0.0, 18.31], [2.15, 3.73, 18.31], [-2.15, 3.73, 20.94], [0.0, 0.0, 20.94], [2.15, 3.73, 20.94], [4.3, 0.0, 20.94], [2.15, 1.24, 21.82], [0.0, 4.97, 21.82], [6.45, 1.24, 21.82], [4.3, 4.97, 21.82], [0.0, 4.97, 24.46], [2.15, 1.24, 24.46], [4.3, 4.97, 24.46], [6.45, 1.24, 24.46], [4.32, 2.47, 25.32], [2.15, 6.23, 25.32], [-0.01, 2.47, 25.32], [-2.15, 6.21, 25.37], [2.16, 6.38, 27.97], [4.45, 2.4, 27.97], [-2.15, 6.21, 28.02], [-0.14, 2.4, 27.97], [-2.15, 3.74, 29.01], [-4.29, 7.44, 29.02], [2.16, 3.72, 28.43], [-0.0, 7.44, 29.01], [2.16, 3.73, 30.92], [4.32, 2.48, 56.28], [2.17, 1.24, 54.6], [2.17, 3.73, 52.61], [4.32, 2.48, 50.97], [2.16, 1.24, 49.29], [0.01, 7.45, 47.3], [4.32, 2.48, 45.62], [2.16, 1.24, 42.71], [2.16, 3.73, 41.03], [4.32, 2.48, 39.04], [2.16, 1.24, 37.36], [-0.0, 7.45, 35.69], [4.31, 2.49, 33.61], [2.18, 1.23, 31.96], [0.01, 2.48, 56.28], [6.47, 1.24, 54.6], [-2.14, 3.73, 52.61], [0.01, 2.48, 50.97], [6.47, 1.24, 49.29], [-4.29, 7.45, 47.3], [0.01, 2.48, 45.62], [6.47, 1.24, 42.71], [-2.14, 3.73, 41.03], [0.01, 2.48, 39.04], [6.47, 1.24, 37.36], [-4.29, 7.45, 35.7], [-0.01, 2.48, 33.6], [6.47, 1.24, 31.9], [2.17, 6.21, 56.28], [0.02, 4.97, 54.6], [0.01, 7.45, 52.61], [2.16, 6.21, 50.97], [0.01, 4.97, 49.29], [2.16, 3.73, 47.3], [2.16, 6.21, 45.62], [0.01, 4.97, 42.71], [0.01, 7.45, 41.03], [2.16, 6.21, 39.04], [0.01, 4.97, 37.36], [2.17, 3.72, 35.74], [2.15, 6.23, 33.6], [0.01, 4.97, 31.95], [-2.14, 6.21, 56.28], [4.32, 4.97, 54.6], [-4.29, 7.45, 52.61], [-2.14, 6.21, 50.97], [4.32, 4.97, 49.29], [-2.14, 3.73, 47.3], [-2.14, 6.21, 45.62], [4.32, 4.97, 42.71], [-4.29, 7.45, 41.03], [-2.14, 6.21, 39.04], [4.32, 4.97, 37.36], [-2.14, 3.74, 35.69], [-2.16, 6.22, 34.07], [4.33, 4.96, 31.96]], "largest_force_eV_per_A": 0.017}, "notes_on_the_results": {"warnings": ["ZnTe's bare levels, and so the dipole, are those of its partly filled plane, and may be far from a real surface's. So may the line-up, where the crystals hardly bond.", "Spin–orbit coupling may close or invert GeSb₂Te₄'s gap, so its edges may be out by a few tenths of an eV.", "The gap is broken only by edges that were corrected afterwards, with no charge allowed to follow.", "Alone, the slab of ZnTe has rearranged, moving an atom of Zn by 3.9 Å. Its bare levels are that slab's, and the work is measured against it.", "The comparison with measurements had no search of the whole zone, and took every spin–orbit shift from r²SCAN, so it doesn't test how the edges of GeSb₂Te₄ are found here."]}, "run_times": ["structure search with the learned potential PET-MAD and D3 (112 atoms): 196 s on 16 vCPUs (AMD EPYC).", "r²SCAN+rVV10 potentials and edges of a bulk crystal in our DFT code, 2 runs (2 to 7 atoms): 4 to 18 s each on 16 vCPUs (AMD EPYC, Intel Xeon).", "HSE06 band edges of a bulk crystal in our DFT code, 2 runs (2 to 7 atoms): 26 to 31 s each on 16 vCPUs (AMD EPYC, Intel Xeon).", "r²SCAN+rVV10 relaxation of a slab in our DFT code, 5 runs (56 to 112 atoms): 54 to 191 s each on 16 vCPUs (AMD EPYC).", "r²SCAN+rVV10 single point of a slab in our DFT code, 5 runs (56 to 112 atoms): 51 to 434 s each on 16 vCPUs (AMD EPYC, Intel Xeon).", "HSE06 band edges of ZnTe, at listed points and over the zone, in our DFT code (2 atoms): 11 s on 16 vCPUs (Intel Xeon).", "HSE06 band edges of GeSb₂Te₄, at listed points and over the zone, in our DFT code (7 atoms): 35 s on 16 vCPUs (Intel Xeon).", "HSE06 band edges of GeSb₂Te₄ over the zone, without and with spin–orbit coupling, each started from r²SCAN, in our DFT code (7 atoms): 131 s on 16 vCPUs (Intel Xeon)."]}